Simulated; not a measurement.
{"formula": "Hf6GaSn", "space_group": "Pm-3", "property": "magnetic ground state among collinear orders", "method": {"name": "r²SCAN", "program": "dft", "known_error": "On metals with no moment on V to Ni or in an f shell in our tests, it told rightly whether a magnet has a net moment or is an antiferromagnet in 4 of 7, gave moments to 7 of 18 that have no magnetic order, and made weak magnets' moments several times too large. Its competing phases and elements may have used any of our builds. Put on one zero, their energies agreed within 0.13 meV per atom in nine of ten, but about one magnetic run in fifty ended in another state."}, "notes": ["The moments are spins alone, and a site's is that within a sphere whose radius is about 0.4 of its atom's shortest bond.", "The values with spin–orbit coupling rest on a further run, with no atom moved and the spins started along c. All the others leave it out.", "The polarisation is averaged over about 0.1 eV.", "This is the lowest state found from seven collinear starts."], "caution": "Some of these results are doubtful; see the notes after them.", "structure": {"cell": {"a": 5.505}, "sites": [["Hf", "6f", 0.2474, 0, 0.5], ["Ga", "1a", 0, 0, 0], ["Sn", "1b", 0.5, 0.5, 0.5]], "relaxed_in": "r²SCAN", "starting_structure": "a guess, made by putting other elements into a known structure and scaling its cell"}, "values": {"magnetic_order": "ferromagnetic", "kind_of_order_is_decided_in_this_method": false, "net_moment_μB_per_formula_unit": 0.73, "magnetisation_T": 0.051, "site_moments_μB": {"Hf": 0.05}, "spin_polarisation_at_fermi_level_percent": 16, "with_spin_orbit": {"net_spin_moment_μB_per_formula_unit": 0.33}, "without_it_on_the_same_k_points": {"net_spin_moment_μB_per_formula_unit": 0.48}}, "ground_state": {"method": "r²SCAN", "program": "dft", "energy_above_hull_meV_per_atom": 113}, "notes_on_the_results": {"notes": ["Its moments are too faint for the states to be ranked, so the kind of order isn't decided.", "DFT often gives a metal weak moments that the real one lacks, so this one's may not be real.", "Its states at the Fermi level have no value with spin–orbit coupling, since the ground state and the further runs with it and without it don't all have the same net moment, which may or may not be the coupling's doing."]}}